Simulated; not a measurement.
{"subject": "a clean grain boundary", "material": "TiB2 (AlB2 type)", "boundary": "(21-31) twin boundary", "method": "Plane-wave PAW DFT in our DFT code, at 0 K, without vibrations or spin–orbit coupling. The cell is a periodic bicrystal of 78 atoms, with two equivalent boundaries about 13 Å apart. r²SCAN relaxed its atoms (to 0.01 eV/Å, from a shaken start in place of the program's test for saddles) and its third vector, with the other two held at r²SCAN's bulk lattice. The boundary's energy is the bicrystal's excess over the perfect crystal, on the same k-points in the plane. The work of separation is the energy to part one boundary into two faces in 2 times its repeat, so it has no plastic work and no larger reconstruction. The faces are as the cut leaves them, and may keep part of the boundary. They may also be rough, or rebuild within that repeat as they relax. r²SCAN relaxed the faces on a coarser mesh, and their energy is on one as fine as the bicrystal's. The values in PBEsol and RPBE are single points on r²SCAN's structures, scaled evenly to each method's own bulk volume. The bicrystal's mesh has 120 k-points, a Gaussian smearing of 0.15 eV is extrapolated to none, and the smooth cutoff's middle is 450 eV in r²SCAN, 450 eV in PBEsol and 450 eV in RPBE. The search for lower electronic states was on for these energies.", "search": "Potentials only proposed the structures. 434 trials, many with annealing, varied the grains' slide and the boundary's number of atoms, in repeats of up to 2 coincidence cells, at the crystal's own composition. Most ran on the learned potential NEP89, and the learned potential PET-MAD ranked the best. The first two searches, which were independent, ended on the same energy. No other form came close on the potential, and r²SCAN relaxed this one. The cut is the weakest that the potential found in 719 trials, in the boundary's own repeat and a larger one. It tried flat and wavy cuts, and others from annealing which side each atom goes to, on a fitted count of broken bonds.", "lab_check": "Our energies of conducting compounds' boundaries have no lab check, as we found no usable measurement.", "our_tests": "These are of samples from all our crystals. Of 62 boundaries searched again, about three times as long and from other seeds, 4 fell by 3 to 5% in energy and no other by over 1%. In 30, grains 1.7 times as thick changed the energy by 1.3% on average (at most 6.5%), and the excess volume by 0.03 Å (10% of its mean). Relaxing 13 again, with no symmetry and the program's own tolerances and test for saddles, left 12 within 0.5%, while one grain of the other transformed. On six, VASP's r²SCAN was within 3% of our DFT code's in the work of separation, and in the energy within 4%, or 0.003 J/m² for a twin of 0.02.", "doubts": ["Its work of separation is an upper bound, as a larger repeat or a further search may find a weaker cut."], "geometry": {"relation": "The upper grain is the lower one turned by 180° about the boundary's normal.", "disorientation_deg": 40, "lower_grain's_directions": {"x": "[-12-1-3]"}, "r²SCAN_lattice_constants_A": [3.025, 3.025, 3.222], "in_series": ["twins by 180° about the boundary's normal"]}, "boundary_energy_J_m2": {"r²SCAN": 2.933, "PBEsol": 2.968, "RPBE": 2.726}, "work_of_separation_J_m2": {"r²SCAN": 4.8, "PBEsol": 5.26, "RPBE": 4.21}, "agreement": "The methods agree on the sign of the boundary's energy, and span 8% of r²SCAN's value. The methods agree on the sign of the work of separation, and span 22% of r²SCAN's value.", "r²SCAN_plain_faces": {"about": "r²SCAN relaxed the perfect crystal's slab, 14 Å thick or more and in its smallest repeat, at the flat cut on this plane that the potential found weakest. Where the grains' planes differ, it's the mean of their two slabs. The work to those faces is the work of that cleaving less the boundary's energy.", "work_of_cleaving_the_perfect_crystal_J_m2": 8.04, "work_of_separation_to_those_faces_J_m2": 5.1}, "r²SCAN_form": {"about": "A bond joins unlike atoms within 2.97 Å, so any between like atoms go uncounted. An atom is disturbed if its nearest shells, of twelve or more atoms, lie, as a root mean square, over a tenth of the shortest bond from their places in either grain. A hole's radius is the distance from its middle to the nearest nucleus. Counts are for one boundary.", "excess_volume_A3_per_A2": 0.26, "repeat_in_coincidence_cells": 1, "repeat's_area_A2": 27.0, "the_boundary's_plane_is": "a mirror", "disturbed_atoms_per_nm2": 48.2, "net_bonds_missing_per_nm2": 14.8, "bonds_cut_in_separation_per_nm2": 44.5, "shortest_distances_A": {"bicrystal": {"B–B": 1.72, "B–Ti": 2.24, "Ti–Ti": 2.5}, "bulk": {"B–B": 1.75, "B–Ti": 2.38, "Ti–Ti": 3.02}}, "roomiest_hole's_radius_A": {"bicrystal": 1.96, "bulk": 1.63}}, "r²SCAN_sites": {"about": "The 9 most disturbed of the boundary's unlike sites, and then the bulk's.", "columns": ["element", "height_over_the_boundary_A", "in_each_repeat", "bonds", "shortest_bond_A", "mean_bond_A", "voronoi_volume_A3", "bader_charge_e", "moment_muB"], "rows": [["B", 0.0, 1, 5, 2.33, 2.37, 7.9, -0.77, -0.01], ["B", 0.0, 1, 7, 2.36, 2.54, 9.5, -0.72, -0.01], ["Ti", 0.0, 1, 12, 2.36, 2.42, 11.0, 1.57, 0.0], ["B", 0.89, 2, 5, 2.36, 2.41, 8.3, -0.66, -0.01], ["Ti", 1.25, 2, 10, 2.24, 2.37, 10.6, 1.37, -0.21], ["B", 1.3, 2, 5, 2.32, 2.36, 7.9, -0.61, 0.0], ["B", 1.79, 2, 6, 2.3, 2.38, 8.0, -0.84, -0.01], ["B", 2.12, 2, 6, 2.3, 2.39, 7.7, -0.77, 0.0], ["Ti", 2.0, 2, 12, 2.34, 2.4, 10.6, 1.56, 0.0], ["Ti", "bulk", null, 12, 2.38, 2.38, 10.3, 1.54, 0.0], ["B", "bulk", null, 6, 2.38, 2.38, 7.6, -0.77, 0.0]]}, "r²SCAN_structure": {"about": "The relaxed bicrystal, in Cartesian Å. One boundary lies at z = 12.56, and the other at about 0.", "cell": [[4.419, 0.0, 0.0], [0.756, 6.104, 0.0], [0.0, 0.0, 25.127]], "atoms": ["B 1.66 4.63 0.00", "B 2.74 5.98 0.00", "Ti 1.71 2.27 0.00", "B 3.92 1.90 0.89", "Ti 3.78 4.32 1.25", "B 2.88 0.56 1.30", "B 1.56 3.92 1.79", "Ti 0.68 0.18 2.00", "B 0.54 2.54 2.12", "B 3.62 5.93 2.85", "Ti 2.73 2.18 2.95", "B 2.57 4.55 3.12", "B 0.53 1.81 3.74", "Ti 4.80 4.17 3.92", "B 3.91 0.44 4.08", "B 2.59 3.80 4.70", "Ti 1.69 0.06 4.87", "B 1.55 2.43 5.01", "B 4.66 5.79 5.65", "Ti 3.76 2.06 5.81", "B 3.62 4.42 5.97", "B 1.55 1.68 6.60", "Ti 1.41 4.05 6.75", "B 0.52 0.31 6.91", "B 3.62 3.68 7.55", "Ti 3.48 6.04 7.70", "B 2.59 2.31 7.86", "B 1.27 5.66 8.48", "Ti 0.37 1.93 8.65", "B 4.65 4.30 8.83", "B 2.60 1.56 9.44", "Ti 2.45 3.92 9.61", "B 1.56 0.17 9.71", "B 4.64 3.56 10.44", "Ti 4.50 5.93 10.57", "B 3.61 2.18 10.78", "B 2.30 5.55 11.26", "Ti 1.40 1.79 11.32", "B 1.26 4.21 11.68", "B 3.52 1.48 12.56", "B 2.44 0.12 12.56", "Ti 3.47 3.83 12.56", "B 1.26 4.21 13.45", "Ti 1.40 1.79 13.81", "B 2.30 5.55 13.86", "B 3.61 2.18 14.35", "Ti 4.50 5.93 14.56", "B 4.64 3.56 14.69", "B 1.56 0.17 15.42", "Ti 2.45 3.92 15.52", "B 2.60 1.56 15.69", "B 4.65 4.30 16.30", "Ti 0.37 1.93 16.48", "B 1.27 5.66 16.64", "B 2.59 2.31 17.27", "Ti 3.48 6.04 17.43", "B 3.62 3.68 17.58", "B 0.52 0.31 18.22", "Ti 1.41 4.05 18.37", "B 1.55 1.68 18.53", "B 3.62 4.42 19.16", "Ti 3.76 2.06 19.32", "B 4.66 5.79 19.47", "B 1.55 2.43 20.11", "Ti 1.69 0.06 20.26", "B 2.59 3.80 20.42", "B 3.91 0.44 21.05", "Ti 4.80 4.17 21.21", "B 0.53 1.81 21.39", "B 2.57 4.55 22.00", "Ti 2.73 2.18 22.17", "B 3.62 5.93 22.27", "B 0.54 2.54 23.00", "Ti 0.68 0.18 23.13", "B 1.56 3.92 23.34", "B 2.88 0.56 23.83", "Ti 3.78 4.32 23.88", "B 3.92 1.90 24.24"]}, "notes_on_the_results": {"doubts": ["In r²SCAN the bicrystal is spin-polarised.", "In r²SCAN the cleaved cell is spin-polarised."]}, "run_times": ["search for the boundary's low forms, on the learned potential NEP89 (in LAMMPS) and the learned potential PET-MAD, 2 runs: 313 to 418 s each on 16 vCPUs (AMD EPYC, Intel Xeon).", "r²SCAN relaxation of the bulk, in our DFT code (3 atoms): 21 s on 16 vCPUs (AMD EPYC).", "r²SCAN relaxation of one form of the boundary, with single points of it and of the perfect crystal, in our DFT code (78 atoms): 383 s on 16 vCPUs (Intel Xeon).", "r²SCAN single points of the bicrystal and the perfect crystal, in our DFT code (78 atoms): 1,575 s on 16 vCPUs (Intel Xeon).", "search for the weakest cut, on the learned potential PET-MAD, 2 runs (78 to 156 atoms): 74 to 197 s each on 16 vCPUs (AMD EPYC).", "r²SCAN relaxation and single point of the cleaved cell, in our DFT code, 2 runs (78 atoms): 715 to 1,487 s each on 16 vCPUs (Intel Xeon).", "search for the weakest cut, by annealing on broken bonds and then on the learned potential PET-MAD, 2 runs (78 to 156 atoms): 126 to 356 s each on 16 vCPUs (AMD EPYC, Intel Xeon).", "r²SCAN relaxation and single point of the cleaved cell, in our DFT code, 2 runs (45 to 156 atoms): 21 to 172 s each on one H100.", "PBEsol relaxation of the bulk, in our DFT code (3 atoms): 17 s on 16 vCPUs (AMD EPYC).", "PBEsol single points of the bicrystal and the perfect crystal, in our DFT code (78 atoms): 20 s on one H100.", "PBEsol single point of the cleaved cell, in our DFT code (156 atoms): 28 s on one H100.", "RPBE relaxation of the bulk, in our DFT code (3 atoms): 17 s on 16 vCPUs (AMD EPYC).", "RPBE single points of the bicrystal and the perfect crystal, in our DFT code (78 atoms): 32 s on one H100.", "RPBE single point of the cleaved cell, in our DFT code (156 atoms): 77 s on one H100.", "search for the perfect crystal's weakest flat cut, on the learned potential PET-MAD (45 atoms): 24 s on 8 vCPUs (Intel Xeon)."]}